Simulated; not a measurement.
{"reaction": "Si(OCH3)4 + AlCl3 → SiCl(OCH3)3 + Al(CH3O)Cl2", "what": "Exchange of ligands in the gas: CH3O on Si changes places with Cl on the Al of AlCl3.", "about": "One reaction of two uncharged molecules in the gas. The first is a precursor for atomic layer or chemical vapour deposition, a fragment of one or the product of its earlier exchanges, and the other a co-reactant, etchant, by-product or radical that it may meet. Such reactions run where doses overlap, and are only analogues of those on a surface. The reaction was listed by rule, so the same pair may react faster in another way, and its molecules may never have been made. Each is taken as a monomer, though some, such as BH3 and many of Al's, dimerise. Formulas show which atoms are joined, and no multiple bonds.", "method": {"program": "PySCF 2.15.1, in Gaussian basis sets with density fitting. Elements beyond Kr have scalar-relativistic core potentials, and lighter ones no relativity.", "search": "The learned potential OrbMol-v2 searched each molecule's shapes, conformers and spins. It sought the path from random guesses with the bonds half made, and by drawing the free molecules together, and followed each saddle down on both sides. Isomers of one complex are taken to interconvert freely.", "structures": "The lowest few forms of each molecule and the lowest path's saddles were relaxed in ωB97X-D3(BJ), in def2-TZVP with def2-SVP on C and H. So were that path's intermediates, and the reactants' complex and the deepest one where the potential binds them by over 34 kJ/mol, in one whole spin. That functional also gave the harmonic vibrations (by finite differences), the dipoles, the Mayer bond orders and the Hirshfeld charges, whose free atoms are spherical, spin-restricted Hartree–Fock ones.", "energies": "Single points on those structures in def2-TZVPD, with no counterpoise correction. ωB97M-V is the main method, and each molecule has the spin that is lowest in it. Open shells are unrestricted, and so is a singlet saddle, pair's complex or molecule with a partly filled d shell, where ωB97X-D3(BJ) finds that lower. Those states were tested for stability only in that functional, from which the others start. The d⁰ molecules of Cr, Ru and Os were tested too, unless a doubt says otherwise, but are taken as open shells only where all four functionals prefer that by 8 kJ/mol or more, since exact exchange favours it. Other singlet molecules are restricted and untested. r²SCAN has no exact exchange, and usually puts barriers too low. Spin–orbit coupling is left out, but for the levels of free O, OH and halogen atoms, which are from separate first-order PBE0 runs in our DFT code.", "CCSD(T)": "On restricted Hartree–Fock orbitals with a frozen core, in def2-TZVPP, plus MP2's change on going to def2-QZVPP. It isn't extrapolated to a complete basis. Transition metals' outer s and p shells, and the d shells of Ga to Br and In to I, are correlated in these valence bases with no counterpoise correction, which overbinds their saddles and complexes (by up to 26 kJ/mol, or 39%, in a few tests in MP2).", "thermal_terms": "Ideal gases at 1 bar, of rigid rotors with unscaled harmonic vibrations, each in one conformer. The entropy of modes under about 100 cm⁻¹ is damped by Grimme's formula. All the methods share these terms.", "rates": "Transition-state theory from the free reactants over each saddle, with Eckart's tunnelling. That is in series with their meeting, as hard spheres 5 Å across, and with the products' parting, by detailed balance with such a meeting (or for a single product, with its falling apart at kT/h). They're forward rates, in the limit of high pressure, with any complex in a steady state. An error of 10 kJ/mol changes one eightfold at 300 °C. The shared entropies' error can be tenfold too, and isn't in the spread."}, "known_errors": ["Against measurements on small molecules, ωB97M-V missed three of our five marks. Its reaction enthalpies are off by 7 kJ/mol on average (8%) in 27 cases with no transition metal, which passed, and by 20 (24%) in 14 with one, which missed. Its 16 rates of abstraction are off threefold on average, which passed. Its 12 other rates are off twentyfold, and their changes between like cases by 106%, which missed. The worst are its only two of transition metals: Ti(NMe2)4 with NH3 is ten million times too slow, for no known reason, and Fe(CO)4 with H2, which changes spin, 20,000 times too fast. Its 20 activation energies are off by 7 kJ/mol (42%), which missed. In that order CCSD(T), which lacks that Ti case, is off by 6%, 16%, elevenfold, eightfold and 21%. Four more cases have no calculated rate. Nearly all the rates are of silanes and germanes, and none is of Mo, W, Ru, Rh or Ir, nor of an exchange between centres, a silylation, an addition to an oxo or a transfer of O.", "In 47 random cases with a rate, most of them small, a separate search from other random starts gave one over ten times higher in 1 (2%), by 300,000 times, and over ten times lower in 2.", "DFT refines only the potential's lowest saddle for a stage, unless that fails. "], "molecules": {"Si(OCH3)4": {"spin": "singlet", "reacting_bonds": ["Si–O 1.63 Å, order 1.21"], "charges_e": ["Si +0.55"], "dipole_D": 0.01, "symmetry_number": 2}, "AlCl3": {"spin": "singlet", "reacting_bonds": ["Al–Cl 2.07 Å, order 1.27"], "charges_e": ["Al +0.54"], "dipole_D": 0.0, "symmetry_number": 6}, "SiCl(OCH3)3": {"spin": "singlet", "reacting_bonds": ["Si–Cl 2.06 Å, order 1.11"], "charges_e": ["Si +0.51"], "dipole_D": 0.05, "symmetry_number": 3}, "Al(CH3O)Cl2": {"spin": "singlet", "reacting_bonds": ["Al–O 1.67 Å, order 1.25"], "charges_e": ["Al +0.60"], "dipole_D": 1.83, "symmetry_number": 1}}, "reaction_enthalpy_at_298_K_kJ_mol": {"ωB97M-V": 25.3, "PW6B95-D3(BJ)": 23.9, "PBE0-D3(BJ)": 23.8, "r²SCAN-D4": 24.5, "CCSD(T)": 27.6, "range": "3.8 kJ/mol, 15% of their mean size", "signs": "agree"}, "of_which_zero_point_kJ_mol": -0.2, "reaction_entropy_at_298_K_J_mol_K": 17.7, "ωB97M-V_reaction_free_energy_at_1_bar_kJ_mol": {"100 °C": 18.6, "200 °C": 16.6, "300 °C": 14.5, "400 °C": 12.4}, "paths": [{"whole_spin": "singlet", "tries": 88, "path": "The lowest found. A lower one may exist.", "stages": [{"no_barrier": "On the potential the free products can fall together into the reactants' complex with no barrier. ωB97X-D3(BJ) single points at 24 places on that approach, from +3 to -182 kJ/mol over those molecules in their lowest spins, show none over 4 kJ/mol, though one between two of them wouldn't show, and that functional and basis tend to bind more than ωB97M-V does."}], "lowest_complexes_found": [{"what": "the reactants' complex", "enthalpy_over_the_free_reactants_at_298_K_kJ_mol": {"ωB97M-V": -136.8, "PW6B95-D3(BJ)": -137.5, "PBE0-D3(BJ)": -132.1, "r²SCAN-D4": -132.7, "range": "5.4 kJ/mol, 4% of their mean size", "signs": "agree"}, "entropy_at_298_K_J_mol_K": -164.2, "parting": ["Si–O 1.71 Å, order 0.89", "Al–Cl 2.11 Å, order 1.12"], "forming": ["Si–Cl 3.49 Å, order 0.04", "Al–O 1.88 Å, order 0.61"], "charge_on_the_first_reactants_atoms_e": 0.3}]}], "rates": {"no_saddle": "The methods enter only by the reaction's free energy, so their agreement says nothing of the rate's error.", "°C": [100, 200, 300, 400], "log10_rate_constant_cm3_per_molecule_and_s": {"ωB97M-V": [-12.2, -11.4, -10.8, -10.5], "PW6B95-D3(BJ)": [-12.0, -11.2, -10.7, -10.4], "PBE0-D3(BJ)": [-12.0, -11.2, -10.7, -10.4], "r²SCAN-D4": [-12.1, -11.3, -10.8, -10.4], "CCSD(T)": [-12.5, -11.6, -11.0, -10.6], "range": [0.5, 0.4, 0.3, 0.2]}, "ωB97M-V_log10_chance_per_collision": [-2.6, -1.8, -1.3, -1.0], "ωB97M-V_limited_at_300_°C_by": "the products' parting, so this is only a ceiling, and the need to line up can make the real rate far lower"}, "doubts": ["Some of these results are doubtful; see the notes after them."], "notes_on_the_results": {"doubts": ["At 100 °C and 1 bar a complex's free energy in ωB97M-V is 75 kJ/mol under both the free reactants' and the products'. So once collisions have cooled it the pair can be held there, and the products may come far more slowly than this rate, which counts only free reactants."]}, "run_times": ["search over shapes, conformers and spins, with the learned potential OrbMol-v2, 4 runs (4 to 21 atoms): 13 to 131 s each on 4 vCPUs (AMD EPYC).", "ωB97X-D3(BJ) relaxations and vibrations, and single points in four functionals, in PySCF, 3 runs (8 to 21 atoms): 196 to 1,217 s each on 8 vCPUs (AMD EPYC).", "ωB97X-D3(BJ) relaxations and vibrations, and single points in four functionals, in PySCF (4 atoms): 68 s on 4 vCPUs (AMD EPYC).", "search for a reaction's path, with the learned potential OrbMol-v2 (25 atoms): 1,070 s on 16 vCPUs (AMD EPYC).", "ωB97X-D3(BJ) single points along a path, in PySCF (25 atoms): 1,199 s on 16 vCPUs (AMD EPYC).", "ωB97X-D3(BJ) relaxation of a complex, its vibrations, and single points in four functionals, in PySCF (25 atoms): 3,630 s on 16 vCPUs (AMD EPYC).", "CCSD(T) in a triple-zeta basis, and MP2 in that and a quadruple-zeta one, in PySCF, 2 runs (17 to 21 atoms): 2,920 to 3,160 s each on 32 vCPUs (AMD EPYC).", "CCSD(T) in a triple-zeta basis, and MP2 in that and a quadruple-zeta one, in PySCF (4 atoms): 81 s on 4 vCPUs (AMD EPYC).", "CCSD(T) in a triple-zeta basis, and MP2 in that and a quadruple-zeta one, in PySCF (8 atoms): 258 s on 8 vCPUs (AMD EPYC)."]}